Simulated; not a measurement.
{"series": "Selective deposition: SiH₃(NiPr₂) [(diisopropylamino)silane] on a layer of BuSH [butanethiol] on each surface", "what_changes": "the surface", "about": "These values are gathered from the members' own records, and the series may have further members that aren't given here. A pair of members is compared in the methods that have both. The methods disagree on it if two put it in opposite orders, each by more than any stated margin, and it's otherwise too close to tell if one is within that margin. Signs are counted likewise. A percentage is null where the mean size is within the margin. Agreement between methods doesn't show that they're right.", "quantities": [{"quantity": "the whole precursor's adsorption energy on the full layer, in eV", "methods_and_checks": ["Plane-wave PAW DFT on slabs in the DFT code. Learned potentials proposed the structures, r²SCAN+rVV10 converged them, and any other method is a single point on those. Energies have no zero-point terms. Each member has the fastest of its searched reactions, by transition-state theory at 250 °C and 10 Pa, so the sort can change along the series. A product can fall back until its by-product leaves, or until a further step uses it up, which is assumed to take a second. An H atom that splits off an arriving molecule on a metal is assumed not to return. The layer is one packing in a small periodic cell, on an ideal slab, and a missing molecule repeats in every cell. A real layer has a range of gaps, and boundaries and dirt, and can spread aside to make room. A co-reactant can also change it, as by hydrolysing a silane's remaining ligands. So these numbers don't say whether a real film grows. No barrier in a layer has been checked against a measurement. Forty cases on layers were searched again, from another seed and with twice the effort. In r²SCAN+rVV10, 76 bound states moved by 0.06 eV on average (5% of the binding), and three were lower by 0.2 to 0.9 eV. 126 reactions' tops moved by 0.15 eV (13% of their mean distance from the gas's level): 12 were lower by 0.2 to 1.3 eV, and 14 higher by 0.2 to 1.0. So the fastest rate at 250 °C moved over a hundredfold on 17 of 75 faces. Both searches share their potentials and their rules for sites, and can miss the same path. These are calculated steps on ideal slabs, and no forecast of whether or where a film grows, even where the methods agree. A rule that we built on such steps called 22 of 50 published cases of selective deposition rightly (44%), where always saying “no selectivity” gets 25."], "members": [{"member": "bare Cu(111)", "r²SCAN+rVV10": -0.36, "rev-vdW-DF2": -0.35, "optB88-vdW": -0.54}, {"member": "bare Mo(110)", "r²SCAN+rVV10": -0.42, "rev-vdW-DF2": -0.38, "optB88-vdW": -0.57}, {"member": "bare Ru(0001)", "r²SCAN+rVV10": -0.41, "rev-vdW-DF2": -0.33, "optB88-vdW": -0.52}, {"member": "bare W(110)", "r²SCAN+rVV10": -0.37, "rev-vdW-DF2": -0.35, "optB88-vdW": -0.53}], "agreement": {"margin": 0.1, "all methods": {"on_each_member's_sign": {"agree": 4, "disagree": 0}, "on_each_pair's_order": {"agree": 0, "disagree": 0, "too_close_to_tell": 6}}, "rev-vdW-DF2 against r²SCAN+rVV10": {"on_each_member's_sign": {"agree": 4, "disagree": 0}, "on_each_pair's_order": {"agree": 0, "disagree": 0, "too_close_to_tell": 6}, "mean_difference": 0.0375, "mean_absolute_difference_as_percent_of_the_mean_size": 9.6, "mean_absolute_difference_in_changes_between_members_as_percent_of_their_mean_size": null}, "optB88-vdW against r²SCAN+rVV10": {"on_each_member's_sign": {"agree": 4, "disagree": 0}, "on_each_pair's_order": {"agree": 0, "disagree": 0, "too_close_to_tell": 6}, "mean_difference": -0.15, "mean_absolute_difference_as_percent_of_the_mean_size": 38.5, "mean_absolute_difference_in_changes_between_members_as_percent_of_their_mean_size": null}}}, {"quantity": "the energy of the fastest reaction's top on the full layer, from the reactants, in eV", "methods_and_checks": ["Plane-wave PAW DFT on slabs in the DFT code. Learned potentials proposed the structures, r²SCAN+rVV10 converged them, and any other method is a single point on those. Energies have no zero-point terms. Each member has the fastest of its searched reactions, by transition-state theory at 250 °C and 10 Pa, so the sort can change along the series. A product can fall back until its by-product leaves, or until a further step uses it up, which is assumed to take a second. An H atom that splits off an arriving molecule on a metal is assumed not to return. The layer is one packing in a small periodic cell, on an ideal slab, and a missing molecule repeats in every cell. A real layer has a range of gaps, and boundaries and dirt, and can spread aside to make room. A co-reactant can also change it, as by hydrolysing a silane's remaining ligands. So these numbers don't say whether a real film grows. No barrier in a layer has been checked against a measurement. Forty cases on layers were searched again, from another seed and with twice the effort. In r²SCAN+rVV10, 76 bound states moved by 0.06 eV on average (5% of the binding), and three were lower by 0.2 to 0.9 eV. 126 reactions' tops moved by 0.15 eV (13% of their mean distance from the gas's level): 12 were lower by 0.2 to 1.3 eV, and 14 higher by 0.2 to 1.0. So the fastest rate at 250 °C moved over a hundredfold on 17 of 75 faces. Both searches share their potentials and their rules for sites, and can miss the same path. These are calculated steps on ideal slabs, and no forecast of whether or where a film grows, even where the methods agree. A rule that we built on such steps called 22 of 50 published cases of selective deposition rightly (44%), where always saying “no selectivity” gets 25."], "members": [{"member": "bare Cu(111)", "note": "SiH₃(NiPr₂) → SiH₂(NiPr₂)* + H*. Its top is a constrained structure, and no saddle. ", "rev-vdW-DF2": 3.05, "optB88-vdW": 2.67}, {"member": "bare Mo(110)", "note": "SiH₃(NiPr₂) → SiH₂(NiPr₂)* + H*. Its top is a constrained structure, and no saddle. Somewhere on its path inhibitors have moved across the face, with no barrier calculated for that.", "r²SCAN+rVV10": 3.07, "rev-vdW-DF2": 3.31, "optB88-vdW": 3.06}, {"member": "bare Ru(0001)", "note": "SiH₃(NiPr₂) → SiH₂(NiPr₂)* + H*. Its top is a constrained structure, and no saddle.", "r²SCAN+rVV10": 4.46, "rev-vdW-DF2": 4.87, "optB88-vdW": 4.71}, {"member": "bare W(110)", "note": "SiH₃(NiPr₂) → SiH₂(NiPr₂)* + H*. Its top is a constrained structure, and no saddle.", "r²SCAN+rVV10": 5.3, "rev-vdW-DF2": 5.62, "optB88-vdW": 5.48}]}, {"quantity": "the whole precursor's adsorption energy on the layer with one molecule missing, in eV", "methods_and_checks": ["Plane-wave PAW DFT on slabs in the DFT code. Learned potentials proposed the structures, r²SCAN+rVV10 converged them, and any other method is a single point on those. Energies have no zero-point terms. Each member has the fastest of its searched reactions, by transition-state theory at 250 °C and 10 Pa, so the sort can change along the series. A product can fall back until its by-product leaves, or until a further step uses it up, which is assumed to take a second. An H atom that splits off an arriving molecule on a metal is assumed not to return. The layer is one packing in a small periodic cell, on an ideal slab, and a missing molecule repeats in every cell. A real layer has a range of gaps, and boundaries and dirt, and can spread aside to make room. A co-reactant can also change it, as by hydrolysing a silane's remaining ligands. So these numbers don't say whether a real film grows. No barrier in a layer has been checked against a measurement. Forty cases on layers were searched again, from another seed and with twice the effort. In r²SCAN+rVV10, 76 bound states moved by 0.06 eV on average (5% of the binding), and three were lower by 0.2 to 0.9 eV. 126 reactions' tops moved by 0.15 eV (13% of their mean distance from the gas's level): 12 were lower by 0.2 to 1.3 eV, and 14 higher by 0.2 to 1.0. So the fastest rate at 250 °C moved over a hundredfold on 17 of 75 faces. Both searches share their potentials and their rules for sites, and can miss the same path. These are calculated steps on ideal slabs, and no forecast of whether or where a film grows, even where the methods agree. A rule that we built on such steps called 22 of 50 published cases of selective deposition rightly (44%), where always saying “no selectivity” gets 25."], "members": [{"member": "bare Cu(111)", "r²SCAN+rVV10": -0.54, "rev-vdW-DF2": -0.47, "optB88-vdW": -0.75}, {"member": "bare Mo(110)", "r²SCAN+rVV10": -0.4, "rev-vdW-DF2": -0.43, "optB88-vdW": -0.66}, {"member": "bare Ru(0001)", "r²SCAN+rVV10": -0.54, "rev-vdW-DF2": -0.52, "optB88-vdW": -0.76}, {"member": "bare W(110)", "r²SCAN+rVV10": -0.49, "rev-vdW-DF2": -0.46, "optB88-vdW": -0.69}], "agreement": {"margin": 0.1, "all methods": {"on_each_member's_sign": {"agree": 4, "disagree": 0}, "on_each_pair's_order": {"agree": 0, "disagree": 0, "too_close_to_tell": 6}}, "rev-vdW-DF2 against r²SCAN+rVV10": {"on_each_member's_sign": {"agree": 4, "disagree": 0}, "on_each_pair's_order": {"agree": 0, "disagree": 0, "too_close_to_tell": 6}, "mean_difference": 0.0225, "mean_absolute_difference_as_percent_of_the_mean_size": 7.6, "mean_absolute_difference_in_changes_between_members_as_percent_of_their_mean_size": null}, "optB88-vdW against r²SCAN+rVV10": {"on_each_member's_sign": {"agree": 4, "disagree": 0}, "on_each_pair's_order": {"agree": 0, "disagree": 0, "too_close_to_tell": 6}, "mean_difference": -0.222, "mean_absolute_difference_as_percent_of_the_mean_size": 45.2, "mean_absolute_difference_in_changes_between_members_as_percent_of_their_mean_size": null}}}, {"quantity": "the energy of the fastest reaction's top on the layer with one molecule missing, from the reactants, in eV", "methods_and_checks": ["Plane-wave PAW DFT on slabs in the DFT code. Learned potentials proposed the structures, r²SCAN+rVV10 converged them, and any other method is a single point on those. Energies have no zero-point terms. Each member has the fastest of its searched reactions, by transition-state theory at 250 °C and 10 Pa, so the sort can change along the series. A product can fall back until its by-product leaves, or until a further step uses it up, which is assumed to take a second. An H atom that splits off an arriving molecule on a metal is assumed not to return. The layer is one packing in a small periodic cell, on an ideal slab, and a missing molecule repeats in every cell. A real layer has a range of gaps, and boundaries and dirt, and can spread aside to make room. A co-reactant can also change it, as by hydrolysing a silane's remaining ligands. So these numbers don't say whether a real film grows. No barrier in a layer has been checked against a measurement. Forty cases on layers were searched again, from another seed and with twice the effort. In r²SCAN+rVV10, 76 bound states moved by 0.06 eV on average (5% of the binding), and three were lower by 0.2 to 0.9 eV. 126 reactions' tops moved by 0.15 eV (13% of their mean distance from the gas's level): 12 were lower by 0.2 to 1.3 eV, and 14 higher by 0.2 to 1.0. So the fastest rate at 250 °C moved over a hundredfold on 17 of 75 faces. Both searches share their potentials and their rules for sites, and can miss the same path. These are calculated steps on ideal slabs, and no forecast of whether or where a film grows, even where the methods agree. A rule that we built on such steps called 22 of 50 published cases of selective deposition rightly (44%), where always saying “no selectivity” gets 25."], "members": [{"member": "bare Cu(111)", "note": "SiH₃(NiPr₂) → SiH₂(NiPr₂)* + H*.", "r²SCAN+rVV10": 1.21, "rev-vdW-DF2": 1.87, "optB88-vdW": 1.83}, {"member": "bare Mo(110)", "note": "SiH₃(NiPr₂) → SiH₂(NiPr₂)* + H*, where the product has changes beyond this equation (1 more H parted from the Si). Its top is a constrained structure, and no saddle. Somewhere on its path other bonds changed too, or an inhibitor was pushed up.", "r²SCAN+rVV10": 0.7, "rev-vdW-DF2": 0.93, "optB88-vdW": 0.58}, {"member": "bare Ru(0001)", "note": "SiH₃(NiPr₂) → SiH₂(NiPr₂)* + H*. Its top is a constrained structure, and no saddle. Somewhere on its path other bonds changed too, or an inhibitor was pushed up.", "r²SCAN+rVV10": 0.39, "rev-vdW-DF2": 0.5, "optB88-vdW": 0.08}, {"member": "bare W(110)", "note": "SiH₃(NiPr₂) → SiH₂(NiPr₂)* + H*. Its top is a constrained structure, and no saddle.", "r²SCAN+rVV10": 0.63, "rev-vdW-DF2": 0.81, "optB88-vdW": 0.43}], "agreement": {"margin": 0.1, "all methods": {"on_each_member's_sign": {"agree": 3, "disagree": 0, "too_close_to_tell": 1}, "on_each_pair's_order": {"agree": 5, "disagree": 0, "too_close_to_tell": 1}}, "rev-vdW-DF2 against r²SCAN+rVV10": {"on_each_member's_sign": {"agree": 4, "disagree": 0}, "on_each_pair's_order": {"agree": 5, "disagree": 0, "too_close_to_tell": 1}, "mean_difference": 0.295, "mean_absolute_difference_as_percent_of_the_mean_size": 40.3, "mean_absolute_difference_in_changes_between_members_as_percent_of_their_mean_size": 67.2}, "optB88-vdW against r²SCAN+rVV10": {"on_each_member's_sign": {"agree": 3, "disagree": 0, "too_close_to_tell": 1}, "on_each_pair's_order": {"agree": 5, "disagree": 0, "too_close_to_tell": 1}, "mean_difference": -0.0025, "mean_absolute_difference_as_percent_of_the_mean_size": 42.7, "mean_absolute_difference_in_changes_between_members_as_percent_of_their_mean_size": 113.4}}}]}